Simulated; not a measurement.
{"series": "Ordered monolayers: R–PO(OH)₂ → RPO₃H* + H*; bare tetragonal SrTiO₃(001), SrO-ended; 3.30 molecules per nm²", "what_changes": "the tail", "about": "These values are gathered from the members' own records, and the series may have further members that aren't given here. A pair of members is compared in the methods that have both. The methods disagree on it if two put it in opposite orders, each by more than any stated margin, and it's otherwise too close to tell if one is within that margin. Signs are counted likewise. A percentage is null where the mean size is within the margin. Agreement between methods doesn't show that they're right.", "quantities": [{"quantity": "the energy of the equation, per molecule, in eV", "methods_and_checks": ["Plane-wave PAW DFT in VASP 6.6.1, at 0 K with no vibrations. rev-vdW-DF2 relaxed the structures, and r²SCAN+rVV10, optB88-vdW and BEEF-vdW are single points on those. This slab is thin: with four more planes, one layer's change of work function grew by 0.29 eV (12%), and the energy moved by at most 0.05 eV (4%). These calculations missed our marks against measured monolayers, as their changes of work function are off by 69 to 87%, mostly too negative, and their energies are unchecked. A second, harder search of 55 random layers found a packing over 0.1 eV lower for 3 of them, by up to 0.3 eV (16%). It moved their changes of work function, which depend strongly on the packing, by about 0.14 eV (12%) on average, and by up to 1.6 eV."], "members": [{"member": "R = butyl", "note": "Protons moved as it relaxed. In each cell the molecules have given 2 to the face, where by the equation they give 1. The values are of the relaxed structure. One of the face's Sr has moved by 2.2 Å under the layer, and the values include that change of the face.", "rev-vdW-DF2": -3.33, "r²SCAN+rVV10": -3.56, "optB88-vdW": -3.67, "BEEF-vdW": -3.2}, {"member": "R = phenyl", "note": "Protons moved as it relaxed. In each cell the molecules have given 2 to the face, where by the equation they give 1. The values are of the relaxed structure. One of the face's Sr has moved by 2.3 Å under the layer, and the values include that change of the face.", "rev-vdW-DF2": -3.3, "r²SCAN+rVV10": -3.53, "optB88-vdW": -3.64, "BEEF-vdW": -3.16}, {"member": "R = octyl", "note": "Protons moved as it relaxed. In each cell the molecules have given 2 to the face, where by the equation they give 1. The values are of the relaxed structure. One of the face's Sr has moved by 2.2 Å under the layer, and the values include that change of the face.", "rev-vdW-DF2": -3.66, "r²SCAN+rVV10": -3.89, "optB88-vdW": -4.14, "BEEF-vdW": -3.49}, {"member": "R = 1H,1H,2H,2H-perfluorodecyl", "note": "Protons moved as it relaxed. In each cell the molecules have given 2 to the face, where by the equation they give 1. The values are of the relaxed structure. One of the face's Sr has moved by 2.3 Å under the layer, and the values include that change of the face.", "rev-vdW-DF2": -3.65, "r²SCAN+rVV10": -3.95, "optB88-vdW": -4.32, "BEEF-vdW": -3.84}, {"member": "R = dodecyl", "note": "Protons moved as it relaxed. In each cell the molecules have given 2 to the face, where by the equation they give 1. The values are of the relaxed structure. One of the face's Sr has moved by 2.2 Å under the layer, and the values include that change of the face.", "rev-vdW-DF2": -4.02, "r²SCAN+rVV10": -4.25, "optB88-vdW": -4.64, "BEEF-vdW": -3.79}, {"member": "R = octadecyl", "note": "Protons moved as it relaxed. In each cell the molecules have given 2 to the face, where by the equation they give 1. The values are of the relaxed structure. One of the face's Sr has moved by 2.2 Å under the layer, and the values include that change of the face.", "rev-vdW-DF2": -4.56, "r²SCAN+rVV10": -4.8, "optB88-vdW": -5.39, "BEEF-vdW": -4.17}], "agreement": {"margin": 0.1, "all methods": {"on_each_member's_sign": {"agree": 6, "disagree": 0}, "on_each_pair's_order": {"agree": 12, "disagree": 0, "too_close_to_tell": 3}}, "r²SCAN+rVV10 against rev-vdW-DF2": {"on_each_member's_sign": {"agree": 6, "disagree": 0}, "on_each_pair's_order": {"agree": 13, "disagree": 0, "too_close_to_tell": 2}, "mean_difference": -0.243, "mean_absolute_difference_as_percent_of_the_mean_size": 6.5, "mean_absolute_difference_in_changes_between_members_as_percent_of_their_mean_size": 4.5}, "optB88-vdW against rev-vdW-DF2": {"on_each_member's_sign": {"agree": 6, "disagree": 0}, "on_each_pair's_order": {"agree": 13, "disagree": 0, "too_close_to_tell": 2}, "mean_difference": -0.547, "mean_absolute_difference_as_percent_of_the_mean_size": 14.6, "mean_absolute_difference_in_changes_between_members_as_percent_of_their_mean_size": 42.7}, "BEEF-vdW against rev-vdW-DF2": {"on_each_member's_sign": {"agree": 6, "disagree": 0}, "on_each_pair's_order": {"agree": 12, "disagree": 0, "too_close_to_tell": 3}, "mean_difference": 0.145, "mean_absolute_difference_as_percent_of_the_mean_size": 5.6, "mean_absolute_difference_in_changes_between_members_as_percent_of_their_mean_size": 38.5}}}, {"quantity": "the change of work function, in eV", "methods_and_checks": ["Plane-wave PAW DFT in VASP 6.6.1, at 0 K with no vibrations. rev-vdW-DF2 relaxed the structures, and r²SCAN+rVV10, optB88-vdW and BEEF-vdW are single points on those. This slab is thin: with four more planes, one layer's change of work function grew by 0.29 eV (12%), and the energy moved by at most 0.05 eV (4%). These calculations missed our marks against measured monolayers, as their changes of work function are off by 69 to 87%, mostly too negative, and their energies are unchecked. A second, harder search of 55 random layers found a packing over 0.1 eV lower for 3 of them, by up to 0.3 eV (16%). It moved their changes of work function, which depend strongly on the packing, by about 0.14 eV (12%) on average, and by up to 1.6 eV."], "members": [{"member": "R = butyl", "note": "Protons moved as it relaxed. In each cell the molecules have given 2 to the face, where by the equation they give 1. The values are of the relaxed structure. One of the face's Sr has moved by 2.2 Å under the layer, and the values include that change of the face.", "rev-vdW-DF2": 1.55, "r²SCAN+rVV10": 1.71, "optB88-vdW": 1.59, "BEEF-vdW": 1.71}, {"member": "R = phenyl", "note": "Protons moved as it relaxed. In each cell the molecules have given 2 to the face, where by the equation they give 1. The values are of the relaxed structure. One of the face's Sr has moved by 2.3 Å under the layer, and the values include that change of the face.", "rev-vdW-DF2": 1.62, "r²SCAN+rVV10": 1.78, "optB88-vdW": 1.65, "BEEF-vdW": 1.79}, {"member": "R = octyl", "note": "Protons moved as it relaxed. In each cell the molecules have given 2 to the face, where by the equation they give 1. The values are of the relaxed structure. One of the face's Sr has moved by 2.2 Å under the layer, and the values include that change of the face.", "rev-vdW-DF2": 1.52, "r²SCAN+rVV10": 1.68, "optB88-vdW": 1.55, "BEEF-vdW": 1.68}, {"member": "R = 1H,1H,2H,2H-perfluorodecyl", "note": "Protons moved as it relaxed. In each cell the molecules have given 2 to the face, where by the equation they give 1. The values are of the relaxed structure. One of the face's Sr has moved by 2.3 Å under the layer, and the values include that change of the face.", "rev-vdW-DF2": 3.02, "r²SCAN+rVV10": 3.19, "optB88-vdW": 3.06, "BEEF-vdW": 3.19}, {"member": "R = dodecyl", "note": "Protons moved as it relaxed. In each cell the molecules have given 2 to the face, where by the equation they give 1. The values are of the relaxed structure. One of the face's Sr has moved by 2.2 Å under the layer, and the values include that change of the face.", "rev-vdW-DF2": 1.53, "r²SCAN+rVV10": 1.69, "optB88-vdW": 1.56, "BEEF-vdW": 1.69}, {"member": "R = octadecyl", "note": "Protons moved as it relaxed. In each cell the molecules have given 2 to the face, where by the equation they give 1. The values are of the relaxed structure. One of the face's Sr has moved by 2.2 Å under the layer, and the values include that change of the face.", "rev-vdW-DF2": 1.54, "r²SCAN+rVV10": 1.7, "optB88-vdW": 1.57, "BEEF-vdW": 1.69}], "agreement": {"margin": 0.3, "all methods": {"on_each_member's_sign": {"agree": 6, "disagree": 0}, "on_each_pair's_order": {"agree": 5, "disagree": 0, "too_close_to_tell": 10}}, "r²SCAN+rVV10 against rev-vdW-DF2": {"on_each_member's_sign": {"agree": 6, "disagree": 0}, "on_each_pair's_order": {"agree": 5, "disagree": 0, "too_close_to_tell": 10}, "mean_difference": 0.162, "mean_absolute_difference_as_percent_of_the_mean_size": 9.0, "mean_absolute_difference_in_changes_between_members_as_percent_of_their_mean_size": 0.6}, "optB88-vdW against rev-vdW-DF2": {"on_each_member's_sign": {"agree": 6, "disagree": 0}, "on_each_pair's_order": {"agree": 5, "disagree": 0, "too_close_to_tell": 10}, "mean_difference": 0.0333, "mean_absolute_difference_as_percent_of_the_mean_size": 1.9, "mean_absolute_difference_in_changes_between_members_as_percent_of_their_mean_size": 1.0}, "BEEF-vdW against rev-vdW-DF2": {"on_each_member's_sign": {"agree": 6, "disagree": 0}, "on_each_pair's_order": {"agree": 5, "disagree": 0, "too_close_to_tell": 10}, "mean_difference": 0.162, "mean_absolute_difference_as_percent_of_the_mean_size": 9.0, "mean_absolute_difference_in_changes_between_members_as_percent_of_their_mean_size": 1.7}}}]}